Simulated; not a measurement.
{"material": "Pm-3m CuAu₃(100) on P4₂/mnm GeO₂(100)", "family": "metals on semiconductors and insulators", "design": {"substrate": "GeO2", "film": "CuAu3", "fit": 1}, "method": "One abrupt interface between two stoichiometric slabs in vacuum, at 0 K, with the film strained to the substrate. Indices are on the axes of each space group's standard setting. Each crystal was relaxed beforehand in r²SCAN+rVV10 in VASP. The learned potential PET-MAD ranked its faces and endings, and with D3 chose the arrangement, and but for magnetic metals and some other magnets set the film's thinning and inner displacements and each slab's far face, which DFT holds as they are. r²SCAN+rVV10 in our DFT code (PAW, 480 eV, dipole correction) relaxed up to 6 Å on each side of the interface, and the same atoms of each slab alone, for up to three pairs of endings. The values are those of the pair with the highest work of separation less the cost of its two cuts, which is the potential's less what the bare slabs gain in DFT. Band edges are those of the unstrained bulk crystals in HSE06, plus any spin–orbit shift from r²SCAN in VASP, lined up by the atoms' potentials in each slab's middle, and followed to the interface along any field there.", "check_against_measurements": {"summary": "The barriers were compared with published measurements on 249 pairs, whatever face was measured and with a pair's two barriers related by its measured gap, and were 0.45 eV off for electrons and 0.53 for holes (root mean square), with the largest misses on wide gaps. Their differences between two substrates under one metal beat predicting none, though for electrons only narrowly without the gaps of over 5 eV, but those between two metals on one substrate didn't: they were 0.44 eV off against 0.38, though 70% of those measured at 0.2 eV or more had the right sign. The works were compared with those of 62 pairs, mostly from liquid drops on ceramics or glass and then raised by 28% (the median by which the solid metals' calculated surface energies exceed their liquids' measured surface tensions), and were 0.76 J/m² too high on average, most of all on nitrides, SiC and diamond, and their differences were worse than predicting none (1.04 against 0.54 J/m²). The dipole is unchecked. Where two metals' barriers were calculated to differ by 0.65 eV or more, the measured difference was typically a third of that, so a ranking of metals is the calculation's, and may not hold in real contacts. The 25 electron barriers that were calculated at 0.6 eV or less, with 1.5 eV or more for holes, were 0.5 eV too low on average. About a fifth of the library was added after this comparison: most of its magnets, ordered alloys and semimetals, every crystal of over 24 atoms, and those with Pr, Nd or a noble gas. Eleven electron barriers with those metals, seven of them Cr's, were then 0.77 eV off, or 0.43 without Cr on BN, which was 2.2 eV too low. Three more were stopped unfinished.", "properties": {"electron barrier": {"bar": "missed, with an error in a change of substrate of 0.63 eV, against a bar of 0.40 and 1.31 for predicting no change", "least_change_taken_as_resolved": "0.65 eV"}, "hole barrier": {"bar": "missed, with an error in a change of substrate of 0.80 eV, against a bar of 0.40 and 1.71 for predicting no change", "least_change_taken_as_resolved": "0.8 eV"}}, "failed": {"a barrier's change between two metals on one substrate": "an error of 0.44 eV, against a bar of 0.40 and 0.38 for predicting no change", "work of separation": "an error in a change of 1.04 J/m², against a bar of 0.45 and 0.54 for predicting no change"}}, "known_limit": "Against measurements of liquid metals on crystals with a gap, this method's works of separation did worse than predicting no change. They are those of ideal, clean faces, and can be many times the measured ones, above all on diamond, SiC and nitrides.", "warnings": ["Nothing tests how far the two crystals would react in time, or whether this interface could be grown. Other faces, endings or oxygen contents can give very different values."], "substrate": {"formula": "GeO2", "space_group": "P4_2/mnm", "lattice_lengths_A": [4.4, 4.4, 2.875], "face": "(100)", "cells_in_the_ending": 1, "outer_planes_before_relaxing": "O, Ge at 0.9 Å, O at 1.7 Å, O at 2.2 Å", "on_the_relaxed_bare_face": "each element's outermost atom lies at a depth of 0.0 Å for O and 1.0 Å for Ge", "hse06_gap_eV": 3.75, "r2scan_rvv10_gap_without_spin_orbit_coupling_eV": 2.51, "spin_orbit_coupling_included": true, "bare_ionisation_energy_eV": 9.57, "bare_electron_affinity_eV": 5.82}, "film": {"formula": "CuAu3", "space_group": "Pm-3m", "lattice_lengths_A": [3.999, 3.999, 3.999], "face": "(100)", "cells_in_the_ending": 1, "outer_planes_before_relaxing": "CuAu, Au₂ at 2.0 Å", "on_the_relaxed_bare_face": "each element's outermost atom lies at a depth of 0.0 Å for Au and 0.2 Å for Cu", "note": "The lattice lengths are the unstrained crystal's, and the bare levels the strained film's.", "bare_work_function_eV": 4.89}, "fit": "3 cells of CuAu₃(100) on 4 of GeO₂(100), with [011] along [001], in 50.6 Å² and 132 atoms; the film is strained by +3.7% and +1.7% in the plane and −4.0% along its normal", "values": {"electron_barrier_eV": 0.46, "hole_barrier_eV": 3.29, "work_of_separation_J_per_m2": 0.86, "shortest_distance_across_A": 1.99, "interface_dipole_eV": -1.39}, "standard_errors": {}, "definitions": {"electron_barrier_eV": "The substrate's conduction edge less the Fermi level.", "hole_barrier_eV": "The Fermi level less the substrate's valence edge.", "work_of_separation_J_per_m2": "The energy to part the interface into two relaxed slabs, with the film still strained.", "shortest_distance_across_A": "The shortest distance between an atom of the substrate and one of the film.", "interface_dipole_eV": "How far joining raises the film's levels against the substrate's, from where a common vacuum level puts them."}, "search": ["the learned potential PET-MAD, with D3's dispersion, relaxed 32 placings of 2 pairs of endings, and has a work of separation of 0.85 J/m² for this one", "GeO₂ ends, before relaxing and in one cell of its face, in O, Ge at 0.9 Å, O at 1.7 Å, O at 2.2 Å", "CuAu₃ ends, before relaxing and in one cell of its face, in CuAu, Au₂ at 2.0 Å"], "other_endings": ["in the same DFT with CuAu₃ ending in Au₂, CuAu at 2.0 Å, which ranks 0.32 J/m² behind: electron barrier −0.16 eV, hole barrier 3.91 eV, dipole −0.63 eV and work of separation 0.55 J/m², with a bare work function of 5.02 eV for CuAu₃ and Au–O nearest across (its joined cell's furthest atom, of O, moved 0.26 Å; less sure, for charge in r²SCAN's own bands and a negative barrier)"], "bonding": "shortest distance across 1.99 Å (Cu–O, the film's atom first); contacts within 1.17 times their covalent radii and 0.7 Å of both atoms' shortest: Cu–O 4.0 per nm² at 1.99–2.12 Å, Au–O 4.0 per nm² at 2.17–2.29 Å, Au–Ge 2.0 per nm² at 2.53 Å", "structure": {"cell_A": [[-5.751, 0.0, 0.0], [-2.875, -8.799, 0.0], [0.0, 0.0, 43.2]], "symbols": "O Ge O O Ge O O Ge O O Ge O O Ge O O Ge O O Ge O O Ge O O Ge O O Ge O O Ge O O Ge O O Ge O O Ge O O Ge O O Ge O O Ge O O Ge O O Ge O O Ge O O Ge O O Ge O O Ge O O Ge O O Ge O O Ge O O Ge O O Ge O O Ge O O Ge O O Ge O O Ge O Au Au Cu Au Au Au Cu Au Au Au Cu Au Au Au Cu Au Au Au Cu Au Au Au Cu Au Au Au Cu Au Au Au Cu Au Au Au Cu Au", "substrate_atoms": 96, "positions_from_the_learned_potential_A": [[-5.75, -2.8, 7.2], [-4.31, -2.27, 8.18], [-5.75, -1.2, 8.95], [-4.31, -3.48, 9.56], [-5.75, -4.4, 10.38], [-4.31, -0.85, 11.22], [-5.75, -3.05, 11.73], [-4.31, -2.2, 12.58], [-5.75, -1.34, 13.43], [-4.31, -3.54, 13.92], [-5.75, -4.4, 14.78], [-4.31, -0.86, 15.63], [-5.75, -3.06, 16.12], [-4.31, -2.2, 16.98], [-5.75, -1.34, 17.83], [-4.31, -3.54, 18.32], [-5.75, -4.4, 19.18], [-4.31, -0.88, 20.05], [-5.75, -3.08, 20.58], [-4.31, -2.22, 21.38], [-5.77, -1.26, 22.2], [-4.33, -3.35, 22.88], [-5.76, -4.45, 23.5], [-4.35, -0.71, 24.5], [-2.88, -2.8, 7.2], [-1.44, -2.27, 8.18], [-2.88, -1.2, 8.95], [-1.44, -3.48, 9.56], [-2.88, -4.4, 10.38], [-1.44, -0.85, 11.22], [-2.88, -3.05, 11.73], [-1.44, -2.2, 12.58], [-2.88, -1.34, 13.43], [-1.44, -3.54, 13.92], [-2.88, -4.4, 14.78], [-1.44, -0.86, 15.63], [-2.88, -3.06, 16.12], [-1.44, -2.2, 16.98], [-2.88, -1.34, 17.83], [-1.44, -3.54, 18.32], [-2.88, -4.4, 19.18], [-1.45, -0.88, 20.04], [-2.87, -3.07, 20.58], [-1.44, -2.21, 21.36], [-2.87, -1.3, 22.24], [-1.4, -3.36, 22.87], [-2.84, -3.87, 24.15], [-1.47, -0.52, 24.61], [-5.75, -7.2, 7.2], [-4.31, -6.67, 8.18], [-5.75, -5.6, 8.95], [-4.31, -7.88, 9.56], [-5.75, -8.8, 10.38], [-4.31, -5.25, 11.22], [-5.75, -7.45, 11.73], [-4.31, -6.6, 12.58], [-5.75, -5.74, 13.43], [-4.31, -7.94, 13.92], [-2.88, 0.0, 14.78], [-4.31, -5.26, 15.63], [-5.75, -7.46, 16.12], [-4.31, -6.6, 16.98], [-5.75, -5.74, 17.83], [-4.31, -7.94, 18.32], [-2.88, 0.0, 19.18], [-4.32, -5.24, 20.02], [-5.76, -7.45, 20.59], [-4.27, -6.55, 21.37], [-5.74, -5.69, 22.22], [-4.33, -7.8, 22.83], [-2.9, -0.04, 23.5], [-4.4, -4.89, 24.64], [-2.88, -7.2, 7.2], [-7.19, -6.67, 8.18], [-2.88, -5.6, 8.95], [-7.19, -7.88, 9.56], [-2.88, -8.8, 10.38], [-7.19, -5.25, 11.22], [-2.88, -7.45, 11.73], [-7.19, -6.6, 12.58], [-2.88, -5.74, 13.43], [-7.19, -7.94, 13.92], [0.0, 0.0, 14.78], [-7.19, -5.26, 15.63], [-2.88, -7.46, 16.12], [-7.19, -6.6, 16.98], [-2.88, -5.74, 17.83], [-7.19, -7.94, 18.32], [0.0, 0.0, 19.18], [-7.18, -5.24, 20.03], [-2.87, -7.51, 20.54], [-7.24, -6.54, 21.38], [-2.88, -5.72, 22.2], [-7.19, -7.79, 22.88], [-0.03, -0.03, 23.5], [-7.15, -5.11, 24.55], [-6.06, -1.43, 36.0], [-6.05, -4.36, 35.99], [-4.62, -2.89, 34.16], [-1.75, -2.9, 34.1], [-6.06, -1.43, 32.2], [-6.06, -4.36, 32.2], [-4.63, -2.91, 30.24], [-1.74, -2.91, 30.27], [-6.1, -1.49, 28.25], [-6.06, -4.34, 28.24], [-4.61, -2.88, 26.62], [-2.03, -2.75, 26.26], [-3.18, -4.36, 36.0], [-3.18, -7.29, 35.99], [-7.49, -5.82, 34.16], [-4.62, -5.83, 34.1], [-3.19, -4.36, 32.2], [-3.19, -7.29, 32.2], [-7.48, -5.79, 30.28], [-4.62, -5.79, 30.28], [-3.16, -4.39, 28.32], [-3.16, -7.3, 28.45], [-7.28, -5.86, 26.38], [-4.5, -6.12, 26.42], [-6.06, -7.3, 36.0], [-3.18, -1.43, 35.99], [-4.62, -8.76, 34.16], [-7.5, -8.76, 34.1], [-6.06, -7.29, 32.2], [-3.19, -1.43, 32.2], [-4.62, -8.78, 30.27], [-7.52, -8.78, 30.29], [-6.04, -7.25, 28.43], [-3.2, -1.4, 28.41], [-4.6, -8.76, 26.58], [-7.48, -8.52, 26.5]], "relaxed_positions_A": [[-5.75, -2.8, 7.2], [-4.31, -2.27, 8.18], [-5.75, -1.2, 8.95], [-4.31, -3.48, 9.56], [-5.75, -4.4, 10.38], [-4.31, -0.85, 11.22], [-5.75, -3.05, 11.73], [-4.31, -2.2, 12.58], [-5.75, -1.34, 13.43], [-4.31, -3.54, 13.92], [-5.75, -4.4, 14.78], [-4.31, -0.86, 15.63], [-5.75, -3.06, 16.12], [-4.31, -2.2, 16.98], [-5.75, -1.34, 17.83], [-4.31, -3.54, 18.32], [-5.75, -4.4, 19.18], [-4.31, -0.88, 20.03], [-5.75, -3.07, 20.55], [-4.31, -2.22, 21.39], [-5.77, -1.25, 22.17], [-4.34, -3.37, 22.85], [-5.78, -4.46, 23.5], [-4.35, -0.74, 24.47], [-2.88, -2.8, 7.2], [-1.44, -2.27, 8.18], [-2.88, -1.2, 8.95], [-1.44, -3.48, 9.56], [-2.88, -4.4, 10.38], [-1.44, -0.85, 11.22], [-2.88, -3.05, 11.73], [-1.44, -2.2, 12.58], [-2.88, -1.34, 13.43], [-1.44, -3.54, 13.92], [-2.88, -4.4, 14.78], [-1.44, -0.86, 15.63], [-2.88, -3.06, 16.12], [-1.44, -2.2, 16.98], [-2.88, -1.34, 17.83], [-1.44, -3.54, 18.32], [-2.88, -4.4, 19.18], [-1.45, -0.88, 20.02], [-2.87, -3.08, 20.56], [-1.44, -2.21, 21.37], [-2.87, -1.3, 22.21], [-1.39, -3.36, 22.86], [-2.85, -3.88, 24.17], [-1.47, -0.55, 24.59], [-5.75, -7.2, 7.2], [-4.31, -6.67, 8.18], [-5.75, -5.6, 8.95], [-4.31, -7.88, 9.56], [-5.75, -8.8, 10.38], [-4.31, -5.25, 11.22], [-5.75, -7.45, 11.73], [-4.31, -6.6, 12.58], [-5.75, -5.74, 13.43], [-4.31, -7.94, 13.92], [-2.88, 0.0, 14.78], [-4.31, -5.26, 15.63], [-5.75, -7.46, 16.12], [-4.31, -6.6, 16.98], [-5.75, -5.74, 17.83], [-4.31, -7.94, 18.32], [-2.88, 0.0, 19.18], [-4.32, -5.25, 20.0], [-5.76, -7.46, 20.57], [-4.28, -6.55, 21.37], [-5.74, -5.69, 22.19], [-4.34, -7.82, 22.81], [-2.9, -0.05, 23.51], [-4.43, -4.88, 24.65], [-2.88, -7.2, 7.2], [-7.19, -6.67, 8.18], [-2.88, -5.6, 8.95], [-7.19, -7.88, 9.56], [-2.88, -8.8, 10.38], [-7.19, -5.25, 11.22], [-2.88, -7.45, 11.73], [-7.19, -6.6, 12.58], [-2.88, -5.74, 13.43], [-7.19, -7.94, 13.92], [0.0, 0.0, 14.78], [-7.19, -5.26, 15.63], [-2.88, -7.46, 16.12], [-7.19, -6.6, 16.98], [-2.88, -5.74, 17.83], [-7.19, -7.94, 18.32], [0.0, 0.0, 19.18], [-7.18, -5.25, 20.01], [-2.87, -7.51, 20.53], [-7.23, -6.54, 21.39], [-2.89, -5.72, 22.19], [-7.19, -7.8, 22.86], [-0.03, -0.04, 23.5], [-7.17, -5.13, 24.52], [-6.05, -1.46, 35.96], [-6.05, -4.39, 35.96], [-4.62, -2.92, 34.12], [-1.75, -2.92, 34.07], [-6.06, -1.45, 32.16], [-6.06, -4.39, 32.16], [-4.61, -2.95, 30.22], [-1.72, -2.97, 30.24], [-6.06, -1.53, 28.27], [-6.03, -4.37, 28.13], [-4.58, -2.83, 26.56], [-1.95, -2.74, 26.25], [-3.18, -4.39, 35.96], [-3.18, -7.32, 35.96], [-7.49, -5.85, 34.12], [-4.62, -5.86, 34.07], [-3.19, -4.39, 32.16], [-3.18, -7.32, 32.16], [-7.48, -5.8, 30.24], [-4.62, -5.78, 30.25], [-3.14, -4.42, 28.24], [-3.16, -7.31, 28.44], [-7.29, -5.93, 26.34], [-4.45, -6.24, 26.34], [-6.05, -7.32, 35.96], [-3.18, -1.45, 35.96], [-4.62, -8.78, 34.12], [-7.5, -8.79, 34.07], [-6.06, -7.32, 32.16], [-3.18, -1.46, 32.16], [-4.61, -8.8, 30.26], [-7.52, -8.81, 30.28], [-6.04, -7.24, 28.42], [-3.18, -1.45, 28.42], [-4.6, -8.82, 26.63], [-7.44, -8.58, 26.54]], "largest_force_eV_per_A": 0.059}, "run_times": ["structure search with the learned potential PET-MAD and D3 (132 atoms): 328 s on 16 vCPUs (AMD EPYC).", "r²SCAN+rVV10 potentials and edges of a bulk crystal in our DFT code (6 atoms): 4 s on 16 vCPUs (AMD EPYC).", "HSE06 band edges of a bulk crystal in our DFT code (6 atoms): 5 s on 16 vCPUs (AMD EPYC).", "r²SCAN+rVV10 relaxation of a slab in our DFT code, 5 runs (36 to 132 atoms): 73 to 962 s each on 16 vCPUs (Intel Xeon).", "r²SCAN+rVV10 single point of a slab in our DFT code, 5 runs (36 to 132 atoms): 57 to 815 s each on 16 vCPUs (AMD EPYC, Intel Xeon)."]}